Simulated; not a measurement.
{"formula": "Fr3YF7", "space_group": "Cm", "property": "magnetocrystalline anisotropy and orbital moments", "method": {"name": "r²SCAN with spin–orbit coupling, by second variation with a local stand-in for r²SCAN's exchange–correlation kernel in the spins' response", "program": "dft", "known_error": "Our tests hardly cover such a crystal, and so don't give its error."}, "notes": ["These values belong to the calculated collinear order, which may well not be the real one, and another order would have others.", "With so heavy an element, second variation can be a third off a self-consistent result.", "The finest k-mesh has 360 points, with 147 empty bands and a smearing of 0.05 eV.", "The anisotropy is for 0 K, and includes the dipolar energy.", "An element's sites are numbered as they come in the structure.", "The remaining notes are on the crystal's structure and ground state.", "Nearly all the compounds of Fr from which the hull is built are copies of like elements' compounds, so a missing competing phase is likelier than usual.", "Where the moments lie on non-metals, the gap in r²SCAN can be far narrower than a hybrid functional's.", "r²SCAN can choose the wrong magnetic order, or give one to a crystal that really has none."], "caution": "Some of these results are doubtful; see the notes after them.", "values": {"anisotropy_constant_MJ_per_m3": 0.0063, "anisotropy_energy_meV_per_magnetic_atom": 0.0052, "easy_axis": "[0.43 0 1]", "hard_axis": "[1 0 0.11]", "direction_is_clear_of_the_known_error": false}, "structure": {"cell": {"a": 10.014, "b": 10.358, "c": 6.847, "beta": 132.32}, "sites": [["Fr", "2a", 0, 0, 0], ["Fr", "4b", 0.028, 0.2619, 0.5275], ["Y", "2a", 0.4752, 0, -0.0258], ["F", "2a", 0.2118, 0, 0.5779], ["F", "2a", 0.3574, 0, 0.1485], ["F", "2a", 0.6405, 0, 0.8749], ["F", "4b", 0.2258, 0.4063, 0.387], ["F", "4b", 0.4412, 0.2101, 0.9162]], "relaxed_in": "r²SCAN", "starting_structure": "a guess, made by putting other elements into another crystal's structure, with its cell estimated from like compounds, by learned potentials and a fit to DFT's volumes"}, "ground_state": {"method": "r²SCAN", "program": "dft", "energy_above_hull_meV_per_atom": 19, "magnetic_order": "ferromagnetic", "kind_of_order_is_decided_in_this_method": false}, "notes_on_the_results": {"notes": ["These values may be far off, even in sign, since it is an insulator in which F's moment isn't that of a d shell.", "Spin–orbit coupling is added to the collinear state by second variation. In r²SCAN the spin moments within atomic spheres are F4 0.47 μB. Without spin–orbit coupling, and on a rough k-mesh, the gap is about 1.2 eV.", "The easiest direction comes out as [0.43 0 1]. Spins along b cost 0.0052 meV per magnetic atom more, and along [1 0 0.11], the hardest, 0.0058. The barrier between the first two is K = 0.0063 MJ/m³, to within about 0.0119 from the k-points and their smearing. K is too near its error, so which direction is easier isn't settled.", "In meV per magnetic atom, the energy along b less that along [0.43 0 1] is made of +0.0081 from spin–orbit coupling in second variation and −0.0030 from the dipolar fields of every atom's moment, an anion's too (without a sample's shape). Half the change in each element's spin–orbit energy is Fr +0.0082, Y +0.0000, F +0.0004. That splits what two elements cause together equally between them, and would add up to the first part if second order were exact.", "Orbital moments within atomic spheres are all under 0.002 μB.", "The remaining notes are on the crystal's structure and ground state.", "The magnetic order is undecided, since the lowest states are too close to rank with confidence.", "The gap depends on the order: in r²SCAN and on the same k-points, another state, with opposed spins and no net moment, has a gap that is 0.06 eV wider."]}, "run_times": {"this_property": ["r²SCAN single point with force-theorem magnetic anisotropy (11 atoms, 45 k-points, spin-polarised): 4.0 min on 4 vCPUs (Intel Xeon).", "r²SCAN single point with force-theorem magnetic anisotropy (11 atoms, 45 k-points, 360-point k-mesh for the non-self-consistent bands, spin-polarised): 5.1 min on 16 vCPUs (Intel Xeon).", "pymatgen, Ewald sums of magnetic dipoles: 1 s on 4 vCPUs (AMD EPYC).", "Together these used 97 vCPU-minutes."]}}